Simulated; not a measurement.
{"property": "how strain changes a point defect's energies", "host": "zinc-blende GaP", "formula": "GaP", "defect": "Cd on a site of Ga paired with N on a site of P", "symbol": "Cd_Ga–N_P", "method": "Plane-wave PAW DFT, in a supercell of 256 sites with one k-point away from Γ, Gaussian smearing of 0.01 eV and no symmetry, at 0 K and without vibrations, dispersion or spin–orbit coupling. Each charge starts from its own lowest site, structure and spin, which a search of many sites, rebonded shapes and random moves had found in r²SCAN and HSE06, without strain and with an older build. HSE06 relaxed the atoms to 0.005 eV/Å without strain, and to 0.01 at each strain of the series. DD-r²SCAN and r²SCAN each moved the atoms again, without strain. Each method has its own lattice and elastic constants, and its cutoff's middle is 510 eV in HSE06, 570 eV in DD-r²SCAN and 570 eV in r²SCAN. DD-r²SCAN is a dielectric-dependent global hybrid on r²SCAN, whose 10.7% of exact exchange is the inverse of r²SCAN's optical permittivity. G₀W₀ gives only the slope of the host's gap, on r²SCAN's orbitals and lattice and among 6×6×6 k-points. Each relaxed cell was searched for lower electronic states. A strained one starts from the unstrained structure and magnetic order, so another form may come lower under strain. Dipoles come from the stress less the perfect supercell's, averaged over the defect's own symmetry. Charged formation energies have Kumagai and Oba's correction, with r²SCAN's static permittivity and its slope in the strain. Their dipoles take the band edge's own slope, in place of the program's estimated offset.", "known_error": "Against measurements, and as a share of their mean size, HSE06 missed the volumes of 12 dopants in Si, Ge, GaAs and diamond by 20% on average, the pressure shifts of 16 levels in Si, Ge, GaAs and InP by 19%, and the traceless dipoles of 6 defects in Si and diamond by 26%, with every clear sign right. Most of those levels' shifts are largely the band's own. No other host was checked, and so no oxide or nitride.", "definitions": "Strain and stress are positive in tension. The conventional cell's a lies along x and its b in the plane of x and y, and tensors are listed as xx, yy, zz, yz, xz and xy. The elastic dipole is minus the formation energy's slope in the strain, with the atoms' chemical potentials fixed. The relaxation volume is that energy's slope in the pressure, where 1 Å³ is 6.24 meV/GPa. It's the crystal's change of volume at a fixed number of sites. An atom's listed neighbours are only its nearest, and may leave out bonds that are over about a tenth longer. A charged defect's values depend on where its electrons go, and have the Fermi level tied to the valence band's top unless they name the conduction band. Where a strain splits either edge, dipoles and slopes take its mean, while the series takes the highest valence state and the lowest conduction one. Under biaxial strain the crystal is a film on the named plane with a free face, and under uniaxial stress a bar along the named direction with free sides, both by linear elasticity. Slopes are for the printed orientation under each equivalent plane or direction. The series takes at each sign the one that lowers the energy most, as if the defect could turn.", "notes": [], "host_crystal": {"space_group": "F-43m", "a_b_c_Å": {"HSE06": [5.465, 5.465, 5.465], "DD-r²SCAN": [5.444, 5.444, 5.444], "r²SCAN": [5.452, 5.452, 5.452]}, "volume_per_atom_Å3": {"HSE06": 20.4, "DD-r²SCAN": 20.17, "r²SCAN": 20.26}, "bulk_modulus_GPa": {"HSE06": 88, "DD-r²SCAN": 91, "r²SCAN": 88}, "elastic_constants_in_HSE06_GPa": {"C11": 142, "C12": 61, "C44": 72}, "band_gap_eV": {"HSE06": 2.27, "DD-r²SCAN": 2.35, "r²SCAN": 1.85}, "gap_under_pressure_meV_per_GPa": {"HSE06": -19.7, "DD-r²SCAN": -18.0, "r²SCAN": -19.1, "G₀W₀": -13.3}, "dipole_to_add_per_unit_charge_for_the_conduction_band_in_HSE06_eV": [-1.7, -1.7, -1.7, 0.0, 0.0, 0.0]}, "states": [{"charge": -1, "net_spin_μB": 0, "structure_in_HSE06": {"point_group_within_0.04_Å": "3m", "in_words": "One Cd has 1 N at 2.32 Å and 3 P at 2.54 Å, and lies 0.31 Å from a site of Ga, which in the perfect crystal has 4 neighbours at a mean 2.37 Å. One N has 3 Ga at 1.98 Å and 1 Cd at 2.32 Å, and lies 0.26 Å from a site of P, which in the perfect crystal has 4 neighbours at a mean 2.37 Å. The host's other largest moves are Ga by 0.31 Å, Ga by 0.31 Å and Ga by 0.31 Å.", "nearest_atoms_Å": ["Cd -0.67 0.67 -0.67", "N 0.67 -0.67 0.67", "Ga -0.61 -1.74 1.74", "Ga 1.74 0.61 1.74", "Ga 1.74 -1.74 -0.61", "P -2.24 -0.57 -2.24", "P 0.57 2.24 -2.24", "P -2.24 2.24 0.57"]}, "Bader_charges_and_volumes_in_HSE06": "Cd +0.73 e and 19.9 Å³; N -1.55 e and 15.9 Å³; the perfect host's Ga +0.97 e and 14.6 Å³; the perfect host's P -0.97 e and 26.2 Å³", "elastic_dipole_eV": {"HSE06": [-7.0, -7.0, -7.0, -1.0, 1.0, -1.0], "DD-r²SCAN": [-7.0, -7.0, -7.0, -1.0, 1.0, -1.0], "r²SCAN": [-6.8, -6.8, -6.8, -0.9, 0.9, -0.9]}, "relaxation_volume_Å3": {"HSE06": -12.8, "DD-r²SCAN": -12.3, "r²SCAN": -12.4}, "relaxation_volume_with_the_Fermi_level_at_the_conduction_band_Å3": {"HSE06": -9.7, "DD-r²SCAN": -9.5, "r²SCAN": -9.3}, "slopes_of_the_formation_energy": {"meV_per_%_of_biaxial_strain": {"(0 0 1), (0 1 0), (1 0 0)": {"HSE06": 80, "DD-r²SCAN": 80, "r²SCAN": 78}}, "meV_per_%_of_strain_under_uniaxial_stress": {"[1 1 0], [1 0 -1], [0 1 1]": {"HSE06": 49, "DD-r²SCAN": 49, "r²SCAN": 48}, "[1 -1 0], [0 1 -1], [1 0 1]": {"HSE06": 29, "DD-r²SCAN": 29, "r²SCAN": 29}}}}], "agreement_of_the_methods": "Each of the defect's volumes and slopes has 3 methods. Of the 5 that aren't close to zero, they agree on every sign, and their range is a median 3% of the largest size.", "series_in_HSE06": {"hydrostatic_pressure": {"volume_change_%": [-1.5, 0.0, 1.5], "pressure_GPa": [1.36, 0.0, -1.27], "band_gap_eV": [2.246, 2.271, 2.295], "charge_-1": {"change_in_formation_energy_meV": [-108, 0, 102], "mean_distance_from_Cd_to_its_1_nearest_N_Å": [2.299, 2.317, 2.334], "mean_distance_from_N_to_its_3_nearest_Ga_Å": [1.972, 1.98, 1.989]}}, "biaxial_strain_on_(0 0 1)_unless_another_is_named": {"strain_%": [-2.0, -1.0, 0.0, 1.0, 2.0], "stress_GPa": [-3.21, -1.55, 0.0, 1.46, 2.82], "volume_change_per_unit_strain": 1.14, "band_gap_eV": [2.047, 2.16, 2.271, 2.114, 1.96], "rise_of_the_valence_top_beyond_its_mean_slope_meV": [82, 39, 0, 71, 138], "what_spin–orbit_coupling_would_add_to_that_rise_meV": [-1, -1, 0, -19, -24], "charge_-1": {"change_in_formation_energy_meV": [-259, -123, 0, 5, 7], "mean_distance_from_Cd_to_its_1_nearest_N_Å": [2.292, 2.305, 2.317, 2.33, 2.342], "mean_distance_from_N_to_its_3_nearest_Ga_Å": [1.968, 1.974, 1.98, 1.987, 1.993]}}, "uniaxial_stress_along_[1 1 0]_unless_another_is_named": {"strain_%": [-1.0, 0.0, 1.0], "stress_GPa": [-1.5, 0.0, 1.44], "volume_change_per_unit_strain": 0.56, "band_gap_eV": [2.176, 2.271, 2.184], "rise_of_the_valence_top_beyond_its_mean_slope_meV": [60, 0, 34], "what_spin–orbit_coupling_would_add_to_that_rise_meV": [-17, 0, -6], "charge_-1": {"direction": ["[1 1 0]", null, "[1 -1 0]"], "change_in_formation_energy_meV": [-111, 0, -6], "mean_distance_from_Cd_to_its_1_nearest_N_Å": [2.312, 2.317, 2.325], "mean_distance_from_N_to_its_3_nearest_Ga_Å": [1.976, 1.98, 1.982]}}}, "run_times": ["HSE06 relaxation and search for lower states of the perfect supercell, in the DFT code (256 atoms): 81 s on one H100.", "HSE06 relaxation and search for lower states, in the DFT code (256 atoms): 85 s on one H100.", "HSE06 relaxations and searches for lower states under strain of the perfect supercell, in the DFT code, 3 runs (256 atoms): 134 to 250 s each on one H200.", "HSE06 relaxations and searches for lower states under strain of the perfect supercell, in the DFT code (256 atoms): 145 s on one H100.", "HSE06 relaxations and searches for lower states under strain, in the DFT code (256 atoms): 642 s on one H100.", "DD-r²SCAN relaxation and search for lower states of the perfect supercell, in the DFT code (256 atoms): 99 s on one H200.", "DD-r²SCAN relaxation and search for lower states, in the DFT code (256 atoms): 111 s on one H100.", "r²SCAN relaxation and search for lower states of the perfect supercell, in the DFT code (256 atoms): 223 s on 32 vCPUs (AMD EPYC).", "r²SCAN relaxation and search for lower states, in the DFT code (256 atoms): 327 s on 32 vCPUs (AMD EPYC 9755)."]}